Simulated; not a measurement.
{"formula": "Ra3SrCa2Mo2O12", "space_group": "P-4m2", "property": "Bader charges", "method": {"name": "r²SCAN, with Bader's analysis of the density", "program": "our DFT code", "known_error": "In our tests on over 100 crystals, our DFT code's and VASP's mean charges of an element differed by 0.01 e in the median, and by about 0.3 e at most, in perchlorates, where our DFT code's match a calculation with all the electrons."}, "notes": ["A Bader charge is not an oxidation state: in a salt it's usually smaller, and in an alloy it also counts how the atoms share the space.", "Our own script averages the atoms' charges, and gives any maximum of the density on a bond between two like atoms of a non-metal or metalloid to those atoms.", "The values leave out spin–orbit coupling.", "The remaining notes are on the crystal's structure and ground state.", "Nearly all the compounds of Ra from which the hull is built are copies of like elements' compounds, so a missing competing phase is likelier than usual.", "The gap in r²SCAN is typically 20 to 30% too narrow, by our tests."], "structure": {"cell": {"a": 5.962, "c": 8.427}, "sites": [["Ra", "1a", 0, 0, 0], ["Ra", "1b", 0.5, 0.5, 0], ["Ra", "1c", 0.5, 0.5, 0.5], ["Sr", "1d", 0, 0, 0.5], ["Ca", "2g", 0, 0.5, 0.2497], ["Mo", "2g", 0, 0.5, 0.7446], ["O", "2g", 0, 0.5, 0.5184], ["O", "2g", 0, 0.5, 0.9748], ["O", "8l", 0.2263, 0.2698, 0.7446]], "relaxed_in": "r²SCAN", "starting_structure": "a guess, made by putting other elements into another crystal's structure, with its cell estimated from like compounds, by learned potentials and a fit to DFT's volumes"}, "values": {"mean_charges_e": {"Ra": 1.63, "Sr": 1.68, "Ca": 1.57, "Mo": 2.87, "O": -1.29}, "mean_basin_volumes_Å3": {"Ra": 25.3, "Sr": 18.3, "Ca": 10.8, "Mo": 8.3, "O": 13.9}}, "ground_state": {"method": "r²SCAN", "program": "our DFT code", "energy_above_hull_meV_per_atom": 21, "magnetic_order": "none"}, "run_times": {"this_property": ["Our DFT code, r²SCAN single point with Bader charges (20 atoms, 150 k-points): 57 s on 4 vCPUs (Intel Xeon)."]}}